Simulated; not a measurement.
{"series": "Thermal ALD on Ni(111) with Si2H6", "what_changes": "the metal's precursor", "about": "These values are gathered from the members' own records, and the series may have further members that aren't given here. A pair of members is compared in the methods that have both. The methods disagree on it if two put it in opposite orders, each by more than any stated margin, and it's otherwise too close to tell if one is within that margin. Signs are counted likewise. A percentage is null where the mean size is within the margin. Agreement between methods doesn't show that they're right.", "quantities": [{"quantity": "the lowest temperature at which the precursor by itself goes on depositing its metal, or a carbide, nitride, oxide or phosphide of it, in K", "methods_and_checks": ["Our own mean-field simulations of thermal ALD on one face of the film, every 25 °C from 50 to 650 °C, with rate constants from plane-wave DFT: rev-vdW-DF2's structures and vibrations, and each functional's single points. Doses are 10 Pa of the precursor for 2 s and 100 Pa of each co-reactant for 10 s. optB88-vdW is close kin to rev-vdW-DF2, and RPBE has no dispersion, which can give a molecule a false barrier to landing. The model has only the film's own surface and buries free carbon only where a quantity says so, so it can miss the decomposition that ends a real window. It assumes that by-products never return, so that an uphill cycle can run, that a dose of Si or B limits itself, and that just one layer of a compound film can react in a cycle, and mixes freely. It also assumes that H and a co-reactant's own species don't crowd the precursor's, though in DFT's layers they do. Many windows rest on that, so a note gives rev-vdW-DF2's value with shared crowding where it differs. Each cycle has its own list of steps, whose choice can change a carbon-bearing precursor's growth hundreds of times, and decide whether there is any. A full layer can jam, since a step's products need their whole size in it, which can give a false lack of growth. Growth can be very sensitive to those sizes: making one residue 7% smaller cut one cycle's a hundredfold, and giving fragments that differ only in H their own sizes, in place of one, moved some onsets by over 200 K, in several functionals alike. Growth counts as the film's where it's near its composition, the precursor doesn't go on depositing with its residues, and no one foreign solid stays favoured, with over one atom a nm² of its foreign elements on the face, through all the doses (in unlimited growth, the precursor's) of the last cycle, or of most of the last ones where they swing. One usually is after some dose, so a real film may be impure. Growth doesn't count as self-limited where a longer dose of the precursor, or of a co-reactant with Al or Zn, was found to raise the deposit steeply, to several layers. All four functionals put every checked deposition from a halide, a carbonyl or RuO4 too far uphill, by about half of its enthalpy's mean size, so a lack of growth, or etching, may be false even where they agree. This model missed our pass mark against published processes (70% of each outcome right, and temperatures within 50 K, better than guessing their median and 75% in order). So did an earlier version, whose cases guided its changes. It ran at its own doses, on flat faces, and is fitted to no case, but wasn't built blind to any. Growth counted, self-limited or not, at any temperature that the paper tried, unless one foreign solid stayed favoured. The figures are rev-vdW-DF2's. Its new cases are too few for a pass. Of 6 processes that grew the metal, it grew it in 3, but all of those are just old cases with one more dose. In 6 that grew an oxide or a nitride, it grew no metal, but nothing else either. For 7 precursors, its temperatures of decomposition were a mean 219 K from the published ones (42% of the absolute temperature; +162 K with its sign), or 120 K (23%; +40 K) if their carbon can become graphite, against 85 K for guessing their median. Many of the published ones are only upper bounds, and one is disputed. On the old cases, which are no test of the changes, it grew the metal in 19 of the 24 that did (RPBE in 4, and rev-vdW-DF2 in 2 if every adsorbate crowds every other), and wrongly in 3 of the 11 that didn't. It was off by 78 K (16%; +58 K) in 18 lowest reported temperatures of growth, against 47 K for guessing, and by 267 K (50%; +255 K) in 8 of decomposition, or 126 K (24%; +37 K) with graphite, against 86 K. Temperatures outside 50 to 650 °C count as those ends, and without graphite 9 of the 15 precursors didn't decompose below 650 °C. Most of the processes that grew the metal burn the ligands of Ru, Rh or Ir, and none confirms the model's growth from a chloride, or of a silicide or an aluminide. The model also missed our pass mark on published processes for Co, Cu, Ni, Pt, W and four nitrides, with no silicide or aluminide among them. They were listed beforehand, but the model was then changed after runs on closely related cycles, and a few weren't calculated. In rev-vdW-DF2 it grew the metal in 13 of 15 that did (7 if every adsorbate crowds every other, and 4 in RPBE), though two of those were only a Cu precursor's own decomposition. The count stayed at 13 until more of nitrogen's steps were added, which made it 14, but that came after these results had been seen, so the gain is no test. It grew the metal in just 2 of 12 more that had been set aside as poorer tests. It grew a conducting nitride in 2 of 10 that did, and only from 450 °C. Of 28 that gave an oxide, another nitride or nothing, it wrongly grew the conductor in 11 (4 with that crowding), and nothing in 14. With O₂ or O₃ as the only co-reactant, all 12 processes of Co, Cu, Ni and W really gave oxides, but it gave the metal in 7. It was off by a mean 122 K (23% of the absolute temperature; +89 K with its sign) in 11 lowest reported temperatures of growth, most of all on the nitrides, against 79 K for guessing their median. In 11 temperatures of decomposition, many only bounds and none on Cu or Ni, it was off by 264 K (51%; +264 K), or 135 K (26%; +84 K) with graphite, against 66 K. Those figures count as 650 °C the 2 that didn't grow below that, and the 7 that didn't decompose (1 with graphite)."], "members": [{"member": "Ni(Me-amd)2", "note": "No temperature can be given in rev-vdW-DF2, r²SCAN+rVV10, optB88-vdW and RPBE. The precursor's carbon has no sink in the model's main runs, so any that stays shuts the face, and limits the growth by assumption. A lack of deposition by the precursor alone, or a window's upper end, is therefore no sign that it's stable. In the other limit, if its carbon can also become graphite with no barrier, which may be too easy, the precursor alone first goes on depositing at 300 °C in rev-vdW-DF2. Only bare C atoms and chains become graphite, so any other fragments can jam the face, and delay that by over 100 K."}, {"member": "Ni(acac)2", "note": "No temperature can be given in rev-vdW-DF2, r²SCAN+rVV10, optB88-vdW and RPBE. With no Hubbard U, rev-vdW-DF2 forms NiO from its elements with a static energy of -1.50 eV, 40% less in size than r²SCAN+rVV10's -2.51, so it may miss an oxide. The precursor's carbon has no sink in the model's main runs, so any that stays shuts the face, and limits the growth by assumption. A lack of deposition by the precursor alone, or a window's upper end, is therefore no sign that it's stable. In the other limit, if its carbon can also become graphite with no barrier, which may be too easy, the precursor alone first goes on depositing at 225 °C in rev-vdW-DF2. Only bare C atoms and chains become graphite, so any other fragments can jam the face, and delay that by over 100 K."}, {"member": "Ni(dmap)2", "note": "No temperature can be given in r²SCAN+rVV10 and RPBE. With shared crowding, 473 K. With no Hubbard U, rev-vdW-DF2 forms NiO from its elements with a static energy of -1.50 eV, 40% less in size than r²SCAN+rVV10's -2.51, so it may miss an oxide. The precursor's carbon has no sink in the model's main runs, so any that stays shuts the face, and limits the growth by assumption. A lack of deposition by the precursor alone, or a window's upper end, is therefore no sign that it's stable. In the other limit, if its carbon can also become graphite with no barrier, which may be too easy, the precursor alone first goes on depositing at 150 °C in rev-vdW-DF2. Only bare C atoms and chains become graphite, so any other fragments can jam the face, and delay that by over 100 K.", "rev-vdW-DF2": 448.0, "optB88-vdW": 448.0}, {"member": "Ni(tmeda)Cl2", "note": "No temperature can be given in r²SCAN+rVV10. With shared crowding, 798 K. The precursor's carbon has no sink in the model's main runs, so any that stays shuts the face, and limits the growth by assumption. A lack of deposition by the precursor alone, or a window's upper end, is therefore no sign that it's stable. In the other limit, if its carbon can also become graphite with no barrier, which may be too easy, the precursor alone first goes on depositing at 500 °C in rev-vdW-DF2. Only bare C atoms and chains become graphite, so any other fragments can jam the face, and delay that by over 100 K. Each functional takes free Ni(tmeda)Cl2 at its own lowest spin, with 0 unpaired electrons in rev-vdW-DF2, but 2 in r²SCAN+rVV10 and 2 in RPBE. On the face they all began from rev-vdW-DF2's spin, so one that favours another may bind it too weakly, by up to several tenths of an eV.", "rev-vdW-DF2": 773.0, "optB88-vdW": 823.0, "RPBE": 623.0}, {"member": "NiCl2", "note": "For this halide the functionals may err downhill. rev-vdW-DF2's enthalpy of NiCl2(g) → Ni(s) + Cl2(g) at 25 °C is 0.29 eV, 63% under CCSD(T)'s 0.78 (which uses the metal's measured sublimation), and optB88-vdW's is near it. So their growth, above all by the precursor alone, may be false or begin too cold. In rev-vdW-DF2 NiCl2's dose is over 10,000 times its vapour pressure at 50 to 275 °C, so it would probably just condense there. The model doesn't let it, so any growth there may be false.", "rev-vdW-DF2": 598.0, "r²SCAN+rVV10": 923.0, "optB88-vdW": 623.0, "RPBE": 923.0}], "agreement": {"margin": 25.0, "all methods but RPBE": {"on_each_member's_sign": {"agree": 3, "disagree": 0}, "on_each_pair's_order": {"agree": 3, "disagree": 0}}, "all methods": {"on_each_member's_sign": {"agree": 3, "disagree": 0}, "on_each_pair's_order": {"agree": 2, "disagree": 1}}, "optB88-vdW against rev-vdW-DF2": {"on_each_member's_sign": {"agree": 3, "disagree": 0}, "on_each_pair's_order": {"agree": 3, "disagree": 0}, "mean_difference": 25.0, "mean_absolute_difference_as_percent_of_the_mean_size": 4.1, "mean_absolute_difference_in_changes_between_members_as_percent_of_their_mean_size": 15.4}, "RPBE against rev-vdW-DF2": {"on_each_member's_sign": {"agree": 2, "disagree": 0}, "on_each_pair's_order": {"agree": 0, "disagree": 1}, "mean_difference": 87.5, "mean_absolute_difference_as_percent_of_the_mean_size": 34.6, "mean_absolute_difference_in_changes_between_members_as_percent_of_their_mean_size": 271.4}}}, {"quantity": "the lowest temperature at which one dose of the precursor by itself leaves a C atom a nm² in broken ligands, in K", "methods_and_checks": ["Our own mean-field simulations of thermal ALD on one face of the film, every 25 °C from 50 to 650 °C, with rate constants from plane-wave DFT: rev-vdW-DF2's structures and vibrations, and each functional's single points. Doses are 10 Pa of the precursor for 2 s and 100 Pa of each co-reactant for 10 s. optB88-vdW is close kin to rev-vdW-DF2, and RPBE has no dispersion, which can give a molecule a false barrier to landing. The model has only the film's own surface and buries free carbon only where a quantity says so, so it can miss the decomposition that ends a real window. It assumes that by-products never return, so that an uphill cycle can run, that a dose of Si or B limits itself, and that just one layer of a compound film can react in a cycle, and mixes freely. It also assumes that H and a co-reactant's own species don't crowd the precursor's, though in DFT's layers they do. Many windows rest on that, so a note gives rev-vdW-DF2's value with shared crowding where it differs. Each cycle has its own list of steps, whose choice can change a carbon-bearing precursor's growth hundreds of times, and decide whether there is any. A full layer can jam, since a step's products need their whole size in it, which can give a false lack of growth. Growth can be very sensitive to those sizes: making one residue 7% smaller cut one cycle's a hundredfold, and giving fragments that differ only in H their own sizes, in place of one, moved some onsets by over 200 K, in several functionals alike. Growth counts as the film's where it's near its composition, the precursor doesn't go on depositing with its residues, and no one foreign solid stays favoured, with over one atom a nm² of its foreign elements on the face, through all the doses (in unlimited growth, the precursor's) of the last cycle, or of most of the last ones where they swing. One usually is after some dose, so a real film may be impure. Growth doesn't count as self-limited where a longer dose of the precursor, or of a co-reactant with Al or Zn, was found to raise the deposit steeply, to several layers. All four functionals put every checked deposition from a halide, a carbonyl or RuO4 too far uphill, by about half of its enthalpy's mean size, so a lack of growth, or etching, may be false even where they agree. This model missed our pass mark against published processes (70% of each outcome right, and temperatures within 50 K, better than guessing their median and 75% in order). So did an earlier version, whose cases guided its changes. It ran at its own doses, on flat faces, and is fitted to no case, but wasn't built blind to any. Growth counted, self-limited or not, at any temperature that the paper tried, unless one foreign solid stayed favoured. The figures are rev-vdW-DF2's. Its new cases are too few for a pass. Of 6 processes that grew the metal, it grew it in 3, but all of those are just old cases with one more dose. In 6 that grew an oxide or a nitride, it grew no metal, but nothing else either. For 7 precursors, its temperatures of decomposition were a mean 219 K from the published ones (42% of the absolute temperature; +162 K with its sign), or 120 K (23%; +40 K) if their carbon can become graphite, against 85 K for guessing their median. Many of the published ones are only upper bounds, and one is disputed. On the old cases, which are no test of the changes, it grew the metal in 19 of the 24 that did (RPBE in 4, and rev-vdW-DF2 in 2 if every adsorbate crowds every other), and wrongly in 3 of the 11 that didn't. It was off by 78 K (16%; +58 K) in 18 lowest reported temperatures of growth, against 47 K for guessing, and by 267 K (50%; +255 K) in 8 of decomposition, or 126 K (24%; +37 K) with graphite, against 86 K. Temperatures outside 50 to 650 °C count as those ends, and without graphite 9 of the 15 precursors didn't decompose below 650 °C. Most of the processes that grew the metal burn the ligands of Ru, Rh or Ir, and none confirms the model's growth from a chloride, or of a silicide or an aluminide. The model also missed our pass mark on published processes for Co, Cu, Ni, Pt, W and four nitrides, with no silicide or aluminide among them. They were listed beforehand, but the model was then changed after runs on closely related cycles, and a few weren't calculated. In rev-vdW-DF2 it grew the metal in 13 of 15 that did (7 if every adsorbate crowds every other, and 4 in RPBE), though two of those were only a Cu precursor's own decomposition. The count stayed at 13 until more of nitrogen's steps were added, which made it 14, but that came after these results had been seen, so the gain is no test. It grew the metal in just 2 of 12 more that had been set aside as poorer tests. It grew a conducting nitride in 2 of 10 that did, and only from 450 °C. Of 28 that gave an oxide, another nitride or nothing, it wrongly grew the conductor in 11 (4 with that crowding), and nothing in 14. With O₂ or O₃ as the only co-reactant, all 12 processes of Co, Cu, Ni and W really gave oxides, but it gave the metal in 7. It was off by a mean 122 K (23% of the absolute temperature; +89 K with its sign) in 11 lowest reported temperatures of growth, most of all on the nitrides, against 79 K for guessing their median. In 11 temperatures of decomposition, many only bounds and none on Cu or Ni, it was off by 264 K (51%; +264 K), or 135 K (26%; +84 K) with graphite, against 66 K. Those figures count as 650 °C the 2 that didn't grow below that, and the 7 that didn't decompose (1 with graphite)."], "members": [{"member": "Ni(Me-amd)2", "note": "None up to 923 K in RPBE. Perhaps lower in rev-vdW-DF2, r²SCAN+rVV10 and optB88-vdW. The precursor's carbon has no sink in the model's main runs, so any that stays shuts the face, and limits the growth by assumption. A lack of deposition by the precursor alone, or a window's upper end, is therefore no sign that it's stable. In the other limit, if its carbon can also become graphite with no barrier, which may be too easy, the precursor alone first goes on depositing at 300 °C in rev-vdW-DF2. Only bare C atoms and chains become graphite, so any other fragments can jam the face, and delay that by over 100 K.", "rev-vdW-DF2": 323.0, "r²SCAN+rVV10": 323.0, "optB88-vdW": 323.0}, {"member": "Ni(acac)2", "note": "None up to 923 K in RPBE. Perhaps lower in rev-vdW-DF2, r²SCAN+rVV10 and optB88-vdW. With no Hubbard U, rev-vdW-DF2 forms NiO from its elements with a static energy of -1.50 eV, 40% less in size than r²SCAN+rVV10's -2.51, so it may miss an oxide. The precursor's carbon has no sink in the model's main runs, so any that stays shuts the face, and limits the growth by assumption. A lack of deposition by the precursor alone, or a window's upper end, is therefore no sign that it's stable. In the other limit, if its carbon can also become graphite with no barrier, which may be too easy, the precursor alone first goes on depositing at 225 °C in rev-vdW-DF2. Only bare C atoms and chains become graphite, so any other fragments can jam the face, and delay that by over 100 K.", "rev-vdW-DF2": 323.0, "r²SCAN+rVV10": 323.0, "optB88-vdW": 323.0}, {"member": "Ni(dmap)2", "note": "None up to 923 K in RPBE. Perhaps lower in rev-vdW-DF2, r²SCAN+rVV10 and optB88-vdW. With no Hubbard U, rev-vdW-DF2 forms NiO from its elements with a static energy of -1.50 eV, 40% less in size than r²SCAN+rVV10's -2.51, so it may miss an oxide. The precursor's carbon has no sink in the model's main runs, so any that stays shuts the face, and limits the growth by assumption. A lack of deposition by the precursor alone, or a window's upper end, is therefore no sign that it's stable. In the other limit, if its carbon can also become graphite with no barrier, which may be too easy, the precursor alone first goes on depositing at 150 °C in rev-vdW-DF2. Only bare C atoms and chains become graphite, so any other fragments can jam the face, and delay that by over 100 K.", "rev-vdW-DF2": 323.0, "r²SCAN+rVV10": 323.0, "optB88-vdW": 323.0}, {"member": "Ni(tmeda)Cl2", "note": "With shared crowding, 723 K. The precursor's carbon has no sink in the model's main runs, so any that stays shuts the face, and limits the growth by assumption. A lack of deposition by the precursor alone, or a window's upper end, is therefore no sign that it's stable. In the other limit, if its carbon can also become graphite with no barrier, which may be too easy, the precursor alone first goes on depositing at 500 °C in rev-vdW-DF2. Only bare C atoms and chains become graphite, so any other fragments can jam the face, and delay that by over 100 K. Each functional takes free Ni(tmeda)Cl2 at its own lowest spin, with 0 unpaired electrons in rev-vdW-DF2, but 2 in r²SCAN+rVV10 and 2 in RPBE. On the face they all began from rev-vdW-DF2's spin, so one that favours another may bind it too weakly, by up to several tenths of an eV.", "rev-vdW-DF2": 698.0, "r²SCAN+rVV10": 773.0, "optB88-vdW": 748.0, "RPBE": 423.0}], "agreement": {"margin": 25.0, "all methods but RPBE": {"on_each_member's_sign": {"agree": 4, "disagree": 0}, "on_each_pair's_order": {"agree": 3, "disagree": 0, "too_close_to_tell": 3}}, "all methods": {"on_each_member's_sign": {"agree": 4, "disagree": 0}, "on_each_pair's_order": {"agree": 3, "disagree": 0, "too_close_to_tell": 3}}, "r²SCAN+rVV10 against rev-vdW-DF2": {"on_each_member's_sign": {"agree": 4, "disagree": 0}, "on_each_pair's_order": {"agree": 3, "disagree": 0, "too_close_to_tell": 3}, "mean_difference": 18.8, "mean_absolute_difference_as_percent_of_the_mean_size": 4.5, "mean_absolute_difference_in_changes_between_members_as_percent_of_their_mean_size": 20.0}, "optB88-vdW against rev-vdW-DF2": {"on_each_member's_sign": {"agree": 4, "disagree": 0}, "on_each_pair's_order": {"agree": 3, "disagree": 0, "too_close_to_tell": 3}, "mean_difference": 12.5, "mean_absolute_difference_as_percent_of_the_mean_size": 3.0, "mean_absolute_difference_in_changes_between_members_as_percent_of_their_mean_size": 13.3}}}, {"quantity": "the lowest temperature at which the precursor by itself goes on depositing if its carbon can also become graphite with no barrier, in K", "methods_and_checks": ["Our own mean-field simulations of thermal ALD on one face of the film, every 25 °C from 50 to 650 °C, with rate constants from plane-wave DFT: rev-vdW-DF2's structures and vibrations, and each functional's single points. Doses are 10 Pa of the precursor for 2 s and 100 Pa of each co-reactant for 10 s. optB88-vdW is close kin to rev-vdW-DF2, and RPBE has no dispersion, which can give a molecule a false barrier to landing. The model has only the film's own surface and buries free carbon only where a quantity says so, so it can miss the decomposition that ends a real window. It assumes that by-products never return, so that an uphill cycle can run, that a dose of Si or B limits itself, and that just one layer of a compound film can react in a cycle, and mixes freely. It also assumes that H and a co-reactant's own species don't crowd the precursor's, though in DFT's layers they do. Many windows rest on that, so a note gives rev-vdW-DF2's value with shared crowding where it differs. Each cycle has its own list of steps, whose choice can change a carbon-bearing precursor's growth hundreds of times, and decide whether there is any. A full layer can jam, since a step's products need their whole size in it, which can give a false lack of growth. Growth can be very sensitive to those sizes: making one residue 7% smaller cut one cycle's a hundredfold, and giving fragments that differ only in H their own sizes, in place of one, moved some onsets by over 200 K, in several functionals alike. Growth counts as the film's where it's near its composition, the precursor doesn't go on depositing with its residues, and no one foreign solid stays favoured, with over one atom a nm² of its foreign elements on the face, through all the doses (in unlimited growth, the precursor's) of the last cycle, or of most of the last ones where they swing. One usually is after some dose, so a real film may be impure. Growth doesn't count as self-limited where a longer dose of the precursor, or of a co-reactant with Al or Zn, was found to raise the deposit steeply, to several layers. All four functionals put every checked deposition from a halide, a carbonyl or RuO4 too far uphill, by about half of its enthalpy's mean size, so a lack of growth, or etching, may be false even where they agree. This model missed our pass mark against published processes (70% of each outcome right, and temperatures within 50 K, better than guessing their median and 75% in order). So did an earlier version, whose cases guided its changes. It ran at its own doses, on flat faces, and is fitted to no case, but wasn't built blind to any. Growth counted, self-limited or not, at any temperature that the paper tried, unless one foreign solid stayed favoured. The figures are rev-vdW-DF2's. Its new cases are too few for a pass. Of 6 processes that grew the metal, it grew it in 3, but all of those are just old cases with one more dose. In 6 that grew an oxide or a nitride, it grew no metal, but nothing else either. For 7 precursors, its temperatures of decomposition were a mean 219 K from the published ones (42% of the absolute temperature; +162 K with its sign), or 120 K (23%; +40 K) if their carbon can become graphite, against 85 K for guessing their median. Many of the published ones are only upper bounds, and one is disputed. On the old cases, which are no test of the changes, it grew the metal in 19 of the 24 that did (RPBE in 4, and rev-vdW-DF2 in 2 if every adsorbate crowds every other), and wrongly in 3 of the 11 that didn't. It was off by 78 K (16%; +58 K) in 18 lowest reported temperatures of growth, against 47 K for guessing, and by 267 K (50%; +255 K) in 8 of decomposition, or 126 K (24%; +37 K) with graphite, against 86 K. Temperatures outside 50 to 650 °C count as those ends, and without graphite 9 of the 15 precursors didn't decompose below 650 °C. Most of the processes that grew the metal burn the ligands of Ru, Rh or Ir, and none confirms the model's growth from a chloride, or of a silicide or an aluminide. The model also missed our pass mark on published processes for Co, Cu, Ni, Pt, W and four nitrides, with no silicide or aluminide among them. They were listed beforehand, but the model was then changed after runs on closely related cycles, and a few weren't calculated. In rev-vdW-DF2 it grew the metal in 13 of 15 that did (7 if every adsorbate crowds every other, and 4 in RPBE), though two of those were only a Cu precursor's own decomposition. The count stayed at 13 until more of nitrogen's steps were added, which made it 14, but that came after these results had been seen, so the gain is no test. It grew the metal in just 2 of 12 more that had been set aside as poorer tests. It grew a conducting nitride in 2 of 10 that did, and only from 450 °C. Of 28 that gave an oxide, another nitride or nothing, it wrongly grew the conductor in 11 (4 with that crowding), and nothing in 14. With O₂ or O₃ as the only co-reactant, all 12 processes of Co, Cu, Ni and W really gave oxides, but it gave the metal in 7. It was off by a mean 122 K (23% of the absolute temperature; +89 K with its sign) in 11 lowest reported temperatures of growth, most of all on the nitrides, against 79 K for guessing their median. In 11 temperatures of decomposition, many only bounds and none on Cu or Ni, it was off by 264 K (51%; +264 K), or 135 K (26%; +84 K) with graphite, against 66 K. Those figures count as 650 °C the 2 that didn't grow below that, and the 7 that didn't decompose (1 with graphite)."], "members": [{"member": "Ni(Me-amd)2", "note": "No temperature can be given in RPBE. The precursor's carbon has no sink in the model's main runs, so any that stays shuts the face, and limits the growth by assumption. A lack of deposition by the precursor alone, or a window's upper end, is therefore no sign that it's stable. In the other limit, if its carbon can also become graphite with no barrier, which may be too easy, the precursor alone first goes on depositing at 300 °C in rev-vdW-DF2. Only bare C atoms and chains become graphite, so any other fragments can jam the face, and delay that by over 100 K.", "rev-vdW-DF2": 573.0, "r²SCAN+rVV10": 573.0, "optB88-vdW": 573.0}, {"member": "Ni(acac)2", "note": "No temperature can be given in RPBE. With no Hubbard U, rev-vdW-DF2 forms NiO from its elements with a static energy of -1.50 eV, 40% less in size than r²SCAN+rVV10's -2.51, so it may miss an oxide. The precursor's carbon has no sink in the model's main runs, so any that stays shuts the face, and limits the growth by assumption. A lack of deposition by the precursor alone, or a window's upper end, is therefore no sign that it's stable. In the other limit, if its carbon can also become graphite with no barrier, which may be too easy, the precursor alone first goes on depositing at 225 °C in rev-vdW-DF2. Only bare C atoms and chains become graphite, so any other fragments can jam the face, and delay that by over 100 K.", "rev-vdW-DF2": 498.0, "r²SCAN+rVV10": 473.0, "optB88-vdW": 473.0}, {"member": "Ni(dmap)2", "note": "No temperature can be given in RPBE. With shared crowding, 448 K. With no Hubbard U, rev-vdW-DF2 forms NiO from its elements with a static energy of -1.50 eV, 40% less in size than r²SCAN+rVV10's -2.51, so it may miss an oxide. The precursor's carbon has no sink in the model's main runs, so any that stays shuts the face, and limits the growth by assumption. A lack of deposition by the precursor alone, or a window's upper end, is therefore no sign that it's stable. In the other limit, if its carbon can also become graphite with no barrier, which may be too easy, the precursor alone first goes on depositing at 150 °C in rev-vdW-DF2. Only bare C atoms and chains become graphite, so any other fragments can jam the face, and delay that by over 100 K.", "rev-vdW-DF2": 423.0, "r²SCAN+rVV10": 448.0, "optB88-vdW": 423.0}, {"member": "Ni(tmeda)Cl2", "note": "With shared crowding, 798 K. The precursor's carbon has no sink in the model's main runs, so any that stays shuts the face, and limits the growth by assumption. A lack of deposition by the precursor alone, or a window's upper end, is therefore no sign that it's stable. In the other limit, if its carbon can also become graphite with no barrier, which may be too easy, the precursor alone first goes on depositing at 500 °C in rev-vdW-DF2. Only bare C atoms and chains become graphite, so any other fragments can jam the face, and delay that by over 100 K. Each functional takes free Ni(tmeda)Cl2 at its own lowest spin, with 0 unpaired electrons in rev-vdW-DF2, but 2 in r²SCAN+rVV10 and 2 in RPBE. On the face they all began from rev-vdW-DF2's spin, so one that favours another may bind it too weakly, by up to several tenths of an eV.", "rev-vdW-DF2": 773.0, "r²SCAN+rVV10": 898.0, "optB88-vdW": 773.0, "RPBE": 598.0}], "agreement": {"margin": 25.0, "all methods but RPBE": {"on_each_member's_sign": {"agree": 4, "disagree": 0}, "on_each_pair's_order": {"agree": 5, "disagree": 0, "too_close_to_tell": 1}}, "all methods": {"on_each_member's_sign": {"agree": 4, "disagree": 0}, "on_each_pair's_order": {"agree": 5, "disagree": 0, "too_close_to_tell": 1}}, "r²SCAN+rVV10 against rev-vdW-DF2": {"on_each_member's_sign": {"agree": 4, "disagree": 0}, "on_each_pair's_order": {"agree": 5, "disagree": 0, "too_close_to_tell": 1}, "mean_difference": 31.2, "mean_absolute_difference_as_percent_of_the_mean_size": 7.7, "mean_absolute_difference_in_changes_between_members_as_percent_of_their_mean_size": 42.2}, "optB88-vdW against rev-vdW-DF2": {"on_each_member's_sign": {"agree": 4, "disagree": 0}, "on_each_pair's_order": {"agree": 6, "disagree": 0}, "mean_difference": -6.25, "mean_absolute_difference_as_percent_of_the_mean_size": 1.1, "mean_absolute_difference_in_changes_between_members_as_percent_of_their_mean_size": 6.7}}}, {"quantity": "the width of the film's window of self-limited growth up to 400 °C, in K (25 for each temperature in it)", "methods_and_checks": ["Our own mean-field simulations of thermal ALD on one face of the film, every 25 °C from 50 to 650 °C, with rate constants from plane-wave DFT: rev-vdW-DF2's structures and vibrations, and each functional's single points. Doses are 10 Pa of the precursor for 2 s and 100 Pa of each co-reactant for 10 s. optB88-vdW is close kin to rev-vdW-DF2, and RPBE has no dispersion, which can give a molecule a false barrier to landing. The model has only the film's own surface and buries free carbon only where a quantity says so, so it can miss the decomposition that ends a real window. It assumes that by-products never return, so that an uphill cycle can run, that a dose of Si or B limits itself, and that just one layer of a compound film can react in a cycle, and mixes freely. It also assumes that H and a co-reactant's own species don't crowd the precursor's, though in DFT's layers they do. Many windows rest on that, so a note gives rev-vdW-DF2's value with shared crowding where it differs. Each cycle has its own list of steps, whose choice can change a carbon-bearing precursor's growth hundreds of times, and decide whether there is any. A full layer can jam, since a step's products need their whole size in it, which can give a false lack of growth. Growth can be very sensitive to those sizes: making one residue 7% smaller cut one cycle's a hundredfold, and giving fragments that differ only in H their own sizes, in place of one, moved some onsets by over 200 K, in several functionals alike. Growth counts as the film's where it's near its composition, the precursor doesn't go on depositing with its residues, and no one foreign solid stays favoured, with over one atom a nm² of its foreign elements on the face, through all the doses (in unlimited growth, the precursor's) of the last cycle, or of most of the last ones where they swing. One usually is after some dose, so a real film may be impure. Growth doesn't count as self-limited where a longer dose of the precursor, or of a co-reactant with Al or Zn, was found to raise the deposit steeply, to several layers. All four functionals put every checked deposition from a halide, a carbonyl or RuO4 too far uphill, by about half of its enthalpy's mean size, so a lack of growth, or etching, may be false even where they agree. This model missed our pass mark against published processes (70% of each outcome right, and temperatures within 50 K, better than guessing their median and 75% in order). So did an earlier version, whose cases guided its changes. It ran at its own doses, on flat faces, and is fitted to no case, but wasn't built blind to any. Growth counted, self-limited or not, at any temperature that the paper tried, unless one foreign solid stayed favoured. The figures are rev-vdW-DF2's. Its new cases are too few for a pass. Of 6 processes that grew the metal, it grew it in 3, but all of those are just old cases with one more dose. In 6 that grew an oxide or a nitride, it grew no metal, but nothing else either. For 7 precursors, its temperatures of decomposition were a mean 219 K from the published ones (42% of the absolute temperature; +162 K with its sign), or 120 K (23%; +40 K) if their carbon can become graphite, against 85 K for guessing their median. Many of the published ones are only upper bounds, and one is disputed. On the old cases, which are no test of the changes, it grew the metal in 19 of the 24 that did (RPBE in 4, and rev-vdW-DF2 in 2 if every adsorbate crowds every other), and wrongly in 3 of the 11 that didn't. It was off by 78 K (16%; +58 K) in 18 lowest reported temperatures of growth, against 47 K for guessing, and by 267 K (50%; +255 K) in 8 of decomposition, or 126 K (24%; +37 K) with graphite, against 86 K. Temperatures outside 50 to 650 °C count as those ends, and without graphite 9 of the 15 precursors didn't decompose below 650 °C. Most of the processes that grew the metal burn the ligands of Ru, Rh or Ir, and none confirms the model's growth from a chloride, or of a silicide or an aluminide. The model also missed our pass mark on published processes for Co, Cu, Ni, Pt, W and four nitrides, with no silicide or aluminide among them. They were listed beforehand, but the model was then changed after runs on closely related cycles, and a few weren't calculated. In rev-vdW-DF2 it grew the metal in 13 of 15 that did (7 if every adsorbate crowds every other, and 4 in RPBE), though two of those were only a Cu precursor's own decomposition. The count stayed at 13 until more of nitrogen's steps were added, which made it 14, but that came after these results had been seen, so the gain is no test. It grew the metal in just 2 of 12 more that had been set aside as poorer tests. It grew a conducting nitride in 2 of 10 that did, and only from 450 °C. Of 28 that gave an oxide, another nitride or nothing, it wrongly grew the conductor in 11 (4 with that crowding), and nothing in 14. With O₂ or O₃ as the only co-reactant, all 12 processes of Co, Cu, Ni and W really gave oxides, but it gave the metal in 7. It was off by a mean 122 K (23% of the absolute temperature; +89 K with its sign) in 11 lowest reported temperatures of growth, most of all on the nitrides, against 79 K for guessing their median. In 11 temperatures of decomposition, many only bounds and none on Cu or Ni, it was off by 264 K (51%; +264 K), or 135 K (26%; +84 K) with graphite, against 66 K. Those figures count as 650 °C the 2 that didn't grow below that, and the 7 that didn't decompose (1 with graphite)."], "members": [{"member": "Ni(Me-amd)2", "note": "The precursor's carbon has no sink in the model's main runs, so any that stays shuts the face, and limits the growth by assumption. A lack of deposition by the precursor alone, or a window's upper end, is therefore no sign that it's stable. In the other limit, if its carbon can also become graphite with no barrier, which may be too easy, the precursor alone first goes on depositing at 300 °C in rev-vdW-DF2. Only bare C atoms and chains become graphite, so any other fragments can jam the face, and delay that by over 100 K.", "rev-vdW-DF2": 0.0, "r²SCAN+rVV10": 0.0, "optB88-vdW": 0.0, "RPBE": 0.0}, {"member": "Ni(acac)2", "note": "With no Hubbard U, rev-vdW-DF2 forms NiO from its elements with a static energy of -1.50 eV, 40% less in size than r²SCAN+rVV10's -2.51, so it may miss an oxide. The precursor's carbon has no sink in the model's main runs, so any that stays shuts the face, and limits the growth by assumption. A lack of deposition by the precursor alone, or a window's upper end, is therefore no sign that it's stable. In the other limit, if its carbon can also become graphite with no barrier, which may be too easy, the precursor alone first goes on depositing at 225 °C in rev-vdW-DF2. Only bare C atoms and chains become graphite, so any other fragments can jam the face, and delay that by over 100 K.", "rev-vdW-DF2": 0.0, "r²SCAN+rVV10": 0.0, "optB88-vdW": 0.0, "RPBE": 0.0}, {"member": "Ni(dmap)2", "note": "With no Hubbard U, rev-vdW-DF2 forms NiO from its elements with a static energy of -1.50 eV, 40% less in size than r²SCAN+rVV10's -2.51, so it may miss an oxide. The precursor's carbon has no sink in the model's main runs, so any that stays shuts the face, and limits the growth by assumption. A lack of deposition by the precursor alone, or a window's upper end, is therefore no sign that it's stable. In the other limit, if its carbon can also become graphite with no barrier, which may be too easy, the precursor alone first goes on depositing at 150 °C in rev-vdW-DF2. Only bare C atoms and chains become graphite, so any other fragments can jam the face, and delay that by over 100 K.", "rev-vdW-DF2": 0.0, "r²SCAN+rVV10": 0.0, "optB88-vdW": 0.0, "RPBE": 0.0}, {"member": "Ni(tmeda)Cl2", "note": "The precursor's carbon has no sink in the model's main runs, so any that stays shuts the face, and limits the growth by assumption. A lack of deposition by the precursor alone, or a window's upper end, is therefore no sign that it's stable. In the other limit, if its carbon can also become graphite with no barrier, which may be too easy, the precursor alone first goes on depositing at 500 °C in rev-vdW-DF2. Only bare C atoms and chains become graphite, so any other fragments can jam the face, and delay that by over 100 K. Each functional takes free Ni(tmeda)Cl2 at its own lowest spin, with 0 unpaired electrons in rev-vdW-DF2, but 2 in r²SCAN+rVV10 and 2 in RPBE. On the face they all began from rev-vdW-DF2's spin, so one that favours another may bind it too weakly, by up to several tenths of an eV. ", "rev-vdW-DF2": 0.0, "r²SCAN+rVV10": 0.0, "optB88-vdW": 0.0, "RPBE": 0.0}, {"member": "NiCl2", "note": "With shared crowding, 0 K. At 300 °C rev-vdW-DF2 favours solid NiSi after Si2H6, by 0.80 eV an atom. The model keeps such atoms on top, for another dose to remove, so a real film may be less pure, or that solid. For this halide the functionals may err downhill. rev-vdW-DF2's enthalpy of NiCl2(g) → Ni(s) + Cl2(g) at 25 °C is 0.29 eV, 63% under CCSD(T)'s 0.78 (which uses the metal's measured sublimation), and optB88-vdW's is near it. So their growth, above all by the precursor alone, may be false or begin too cold. In rev-vdW-DF2 NiCl2's dose is over 10,000 times its vapour pressure at 50 to 275 °C, so it would probably just condense there. The model doesn't let it, so any growth there may be false.", "r²SCAN+rVV10": 200.0, "RPBE": 200.0}]}]}